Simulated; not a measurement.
{"property": "structure and energy of a dislocation's core", "host": "AlSb", "host_structure": "zinc-blende", "dislocation": "perfect 60° dislocation", "burgers_vector": "1/2⟨110⟩, 4.37 Å long", "line": "⟨110⟩", "glide_plane": "{111}", "form": "glide set, with a 5/7 ring and a single period (rings as seen along the line)", "series": "The perfect 60° dislocation by host and by form, and the dislocations of AlSb.", "cell": "A periodic cell of 288 atoms, 8.7 Å long along the line, has two straight dislocations of opposite sign. Each lies 21 Å from the nearest other, and the cell was strained to cancel its mean stress, except along the line. They were begun undissociated, and the cell is too small for widely split partials. The two cores are chemically unlike, and can carry opposite charges, which shifts each one's electrostatic potential.", "method": "Plane-wave PAW DFT, at 0 K, with no vibrations or spin–orbit coupling. Every run has a cutoff of 330 eV (the middle of its fade, and below the program's default for many elements), with the DFT code's larger frozen core for Sb, and Gaussian smearing of 0.01 eV. r²SCAN relaxed the structures, at its own lattice. The values in HSE06 and a dielectric-dependent r²SCAN hybrid (9.7% exact exchange, which is 1/ε∞ in r²SCAN) are single points on those. Each supercell's energy follows the DFT code's search for lower electronic states, magnetic ones included. Forces are under 0.005 eV/Å on a 1×1×2 k-mesh that is shifted by a quarter step. The final energies and bands are on Γ-centred meshes, of 1×1×6 in r²SCAN, and 1×1×4 in HSE06 and the dielectric-dependent r²SCAN hybrid.", "search": "Classical potentials, fitted to other crystals of this sort or to this one, relaxed 9527 starts from elasticity, some after heating. DFT relaxed 4 of their low or well-known forms. The learned potential PET-MAD then relaxed 320 random leaps from the lowest, and DFT relaxed 3 of its other forms. Only neutral, stoichiometric cells of this period were tried.", "definition": "Energies are for each Å of one dislocation, as the mean of the two. The excess is over the same atoms in the perfect crystal, and depends on this cell. The core's energy is that less the array's anisotropic elastic energy, such that a lone dipole of width d along x has 2 E_core + 2 K ln(d/b). So it depends on the choice of b as the core's radius. The excess volume is the cell's over the crystal's for the same atoms, at the crystal's length along the line. Forms are compared by the core's energy, with r²SCAN's elastic energies in every method.", "known_errors": "This kind of calculation missed its check against measurements. Only 4 of 11 HSE06 level depths were within a factor of 1.5 (median error 61%), and those of partials in CdTe, ZnSe and GaN, which charge each other in these cells, were 680–850% too deep. r²SCAN matched 9 of 11 imaged forms, no better than guessing, missing AlN's edge and GaN's mixed core. Two spacings in CdTe were 1% and 11% too wide. Energies and bond lengths are unchecked. For the lowest forms of 12 partials and Lomer dislocations, a cell with 1.8 times the atoms changed the core's energy by 0.005 eV/Å (2%) on average, and the array's HSE06 gap by 0.05 eV (5%). Split and metallic cores can change several times as much. In 19 random cases, twice as many leaps from another seed found a lower form twice, by up to 0.015 eV/Å (4%), and once missed the first search's, by 0.07 eV/Å (12%). In 58 tests of r²SCAN, PBEsol and RPBE on small cells, these settings gave forces within 0.5% of those at 600 eV with the default cores.", "excess_energy_eV_per_ang": {"r²SCAN": 0.821, "HSE06": 0.819, "dielectric-dependent r²SCAN hybrid": 0.844}, "agreement": "They span 0.025 eV/Å, or 3% of their mean size.", "in_r²SCAN": {"core_energy_eV_per_ang": 0.278, "elastic_energy_eV_per_ang": 0.542, "prefactor_K_eV_per_ang": 0.384, "excess_volume_ang3_per_ang": 0.5, "crystal": {"lattice_ang": {"a": 6.18}, "stiffness_GPa": {"C11": 86, "C12": 40, "C44": 41}}}, "forms": {"energy_over_r²SCAN's_lowest_form_eV_per_ang": {"glide set, with a 5/7 ring and a single period (rings as seen along the line)": {"r²SCAN": 0.0, "HSE06": 0.0, "dielectric-dependent r²SCAN hybrid": 0.0}, "Al core: glide set, with a 5/7 ring and a single period; Sb core: another bonding, which relaxed from the start 'glide set, with a 5/7 ring and its core atoms paired along the line', split or spread over 8 Å (rings as seen along the line)": {"r²SCAN": 0.01, "HSE06": 0.011, "dielectric-dependent r²SCAN hybrid": 0.012}, "first core: shuffle set, reconstructed, split or spread over 7 Å; second core: another bonding, which relaxed from the start 'shuffle set, reconstructed'": {"r²SCAN": 0.107, "HSE06": 0.121, "dielectric-dependent r²SCAN hybrid": 0.124}}, "agreement": "No method puts another form more than 0.005 eV/Å below r²SCAN's lowest.", "starts_that_gave_no_form_of_their_own": {"shuffle set, with a fivefold column": "The two dislocations glided towards each other."}}, "Kohn_Sham_levels": {"about": "In eV above the perfect crystal's valence edge, as the potential at the atoms farthest from the cores places it, and at the mesh's k-points. Each lowest_empty_level includes any fall that r²SCAN finds on a mesh with 3×3 points across the line, which catches valleys away from Γ. They include the shifts from the array's strain. Where has_gap is false, bands overlap or are partly filled. bands has up to four filled and four empty ones that reach into the gap (in a magnetic cell each is one spin's), each as its lowest and highest level, its filling, and at its end nearest mid-gap its shares within 2.3 bonds of the Al core and the Sb core (where an even spread gives 0.11).", "r²SCAN": {"crystal's_gap": 1.52, "highest_filled_level": 0.23, "lowest_empty_level": 0.94, "has_gap": true}, "HSE06": {"crystal's_gap": 1.79, "highest_filled_level": 0.24, "lowest_empty_level": 1.22, "has_gap": true, "bands": [[-0.14, 0.15, 1.0, 0.07, 0.16], [-0.03, 0.19, 1.0, 0.02, 0.71], [-0.03, 0.24, 1.0, 0.02, 0.64], [1.22, 1.69, 0.0, 0.82, 0.0], [1.34, 1.7, 0.0, 0.11, 0.05], [1.41, 1.81, 0.0, 0.4, 0.02], [1.58, 1.81, 0.0, 0.22, 0.1]]}, "dielectric-dependent r²SCAN hybrid": {"crystal's_gap": 1.92, "highest_filled_level": 0.23, "lowest_empty_level": 1.33, "has_gap": true}}, "structure_in_r²SCAN": {"about": "z is along the line, and y normal to {111}. The atoms nearest to a core are given as element, x, y and z in Å from its middle, and Löwdin charge in e (less the cell's mean). Atoms count as bonded within 1.2 times the crystal's bond, and like ones that share no unlike neighbour within 1.22 times their covalent radii's sum and 1.4 bonds (1.5 if both lack a neighbour). A core is named after the element of most of its oddly bonded atoms.", "cell_ang": [[20.6, -21.49, -0.98], [24.68, 21.49, 0.52], [0.0, 0.0, 8.74]], "Al core": {"period_ang": 4.37, "in_8.74_ang_of_line": {"rings_of_3_4_5_or_7_atoms": {"5": 2, "7": 6}, "atoms_without_their_four_usual_neighbours": {"Al bonded to 1 Al and 2 Sb": 2, "Al bonded to 1 Al and 3 Sb": 2}}, "shortest_and_longest_bonds_ang": {"Al–Sb": [2.61, 2.85], "Al–Al": [2.54, 2.54]}, "least_and_greatest_bond_angle_deg": [91, 141], "least_and_greatest_Voronoi_volume_percent_over_the_crystal's": [-6.7, 13.6], "electron's_potential_energy_around_it_over_the_far_atoms'_eV": -0.06, "atoms": ["Al -0.13 0.78 2.72 0.13", "Al -0.13 0.78 7.09 0.13", "Al 2.28 0.57 7.84 -0.06", "Al 2.28 0.57 3.47 -0.06", "Sb -2.31 -0.63 6.77 -0.07", "Sb -2.31 -0.63 2.40 -0.07", "Sb -0.55 3.14 1.62 -0.09", "Sb -0.55 3.14 5.99 -0.09", "Sb 3.29 -0.60 5.62 -0.05", "Sb 3.29 -0.60 1.25 -0.05", "Al -1.61 -3.25 7.14 0.07", "Al -1.61 -3.25 2.77 0.07", "Al -3.65 0.30 0.16 0.08", "Al -3.65 0.30 4.53 0.08", "Sb -0.11 -3.98 0.65 -0.08", "Sb -0.11 -3.98 5.02 -0.08", "Al 2.62 -3.23 5.34 0.08", "Al 2.62 -3.23 0.97 0.08", "Sb 3.00 3.12 8.03 -0.07", "Sb 3.00 3.12 3.66 -0.07", "Al -1.80 3.99 3.83 0.07", "Al -1.81 3.99 8.20 0.07", "Al 1.89 4.09 1.51 0.05", "Al 1.89 4.09 5.88 0.05", "Sb -4.16 2.92 4.16 -0.08", "Sb -4.16 2.92 8.53 -0.08"]}, "Sb core": {"period_ang": 4.37, "in_8.74_ang_of_line": {"rings_of_3_4_5_or_7_atoms": {"5": 2, "7": 6}, "atoms_without_their_four_usual_neighbours": {"Sb bonded to 2 Al and 1 Sb": 2, "Sb bonded to 3 Al and 1 Sb": 2}}, "shortest_and_longest_bonds_ang": {"Al–Sb": [2.6, 2.84], "Sb–Sb": [2.85, 2.85]}, "least_and_greatest_bond_angle_deg": [81, 136], "least_and_greatest_Voronoi_volume_percent_over_the_crystal's": [-7.1, 10.9], "electron's_potential_energy_around_it_over_the_far_atoms'_eV": 0.06, "atoms": ["Sb 0.38 -0.24 4.87 -0.07", "Sb 0.38 -0.24 0.50 -0.07", "Sb -2.03 -0.37 7.72 0.02", "Sb -2.03 -0.37 3.35 0.02", "Al 2.55 0.69 3.76 0.05", "Al 2.55 0.69 8.13 0.05", "Al 0.88 -2.84 4.84 0.05", "Al 0.88 -2.84 0.47 0.05", "Al -2.98 0.78 1.15 0.06", "Al -2.98 0.78 5.52 0.06", "Sb 1.99 3.37 3.59 -0.07", "Sb 1.99 3.37 7.96 -0.07", "Al -2.60 -2.95 3.03 0.05", "Al -2.60 -2.95 7.40 0.05", "Sb 3.94 -0.16 1.68 -0.08", "Sb 3.94 -0.16 6.05 -0.08", "Sb -2.18 3.40 1.23 -0.07", "Sb -2.18 3.40 5.60 -0.07", "Sb -1.49 -3.91 0.81 -0.06", "Sb -1.49 -3.91 5.18 -0.06", "Al 0.56 4.16 5.74 0.09", "Al 0.56 4.16 1.37 0.09", "Sb 2.08 -3.76 2.63 -0.06", "Sb 2.08 -3.76 7.00 -0.06"]}}, "run_times": ["r²SCAN relaxations of a clean dipole's atoms and cell, in the DFT code, 6 runs (288 atoms): 642 to 1,661 s each on 16 vCPUs (AMD EPYC).", "r²SCAN band edges of a clean dipole, in the DFT code, 2 runs (288 atoms): 58 to 64 s each on 16 vCPUs (AMD EPYC).", "r²SCAN band edges of a clean dipole, in the DFT code (288 atoms): 28 s on one H200.", "r²SCAN single point of a clean dipole, with a search for lower electronic states, in the DFT code (288 atoms): 27 s on one H200.", "HSE06 single point of a clean dipole, with a search for lower electronic states, in the DFT code (288 atoms): 33 s on one H200.", "dielectric-dependent r²SCAN hybrid single point of a clean dipole, with a search for lower electronic states, in the DFT code (288 atoms): 49 s on one H100.", "a search for other forms of the cores, with the learned potential PET-MAD, 2 runs (288 atoms): 581 to 653 s each on 16 vCPUs (AMD EPYC).", "r²SCAN single point of the perfect supercell, with a search for lower electronic states, in the DFT code (288 atoms): 20 s on one H200.", "HSE06 single point of the perfect supercell, with a search for lower electronic states, in the DFT code (288 atoms): 28 s on one H200.", "dielectric-dependent r²SCAN hybrid single point of the perfect supercell, with a search for lower electronic states, in the DFT code (288 atoms): 38 s on one H200."]}